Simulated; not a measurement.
{"material": "Fd-3m ZrMo₂(100) on Fm-3m BaSe(100)", "family": "metals on semiconductors and insulators", "design": {"substrate": "BaSe", "film": "ZrMo2", "fit": 1}, "method": "One abrupt interface between two stoichiometric slabs in vacuum, at 0 K, with the film strained to the substrate. Indices are on the axes of each space group's standard setting. Each crystal was relaxed beforehand in r²SCAN+rVV10 in VASP. The learned potential PET-MAD ranked its faces and endings, and with D3 chose the arrangement, and but for magnetic metals and some other magnets set the film's thinning and inner displacements and each slab's far face, which DFT holds as they are. r²SCAN+rVV10 in our DFT code (PAW, 480 eV, dipole correction) relaxed up to 6 Å on each side of the interface, and the same atoms of each slab alone, for up to three pairs of endings. The values are those of the pair with the highest work of separation less the cost of its two cuts, which is the potential's less what the bare slabs gain in DFT. Band edges are those of the unstrained bulk crystals in HSE06, plus any spin–orbit shift from r²SCAN in VASP, lined up by the atoms' potentials in each slab's middle, and followed to the interface along any field there.", "check_against_measurements": {"summary": "The barriers were compared with published measurements on 249 pairs, whatever face was measured and with a pair's two barriers related by its measured gap, and were 0.45 eV off for electrons and 0.53 for holes (root mean square), with the largest misses on wide gaps. Their differences between two substrates under one metal beat predicting none, though for electrons only narrowly without the gaps of over 5 eV, but those between two metals on one substrate didn't: they were 0.44 eV off against 0.38, though 70% of those measured at 0.2 eV or more had the right sign. The works were compared with those of 62 pairs, mostly from liquid drops on ceramics or glass and then raised by 28% (the median by which the solid metals' calculated surface energies exceed their liquids' measured surface tensions), and were 0.76 J/m² too high on average, most of all on nitrides, SiC and diamond, and their differences were worse than predicting none (1.04 against 0.54 J/m²). The dipole is unchecked. Where two metals' barriers were calculated to differ by 0.65 eV or more, the measured difference was typically a third of that, so a ranking of metals is the calculation's, and may not hold in real contacts. The 25 electron barriers that were calculated at 0.6 eV or less, with 1.5 eV or more for holes, were 0.5 eV too low on average. About a fifth of the library was added after this comparison: most of its magnets, ordered alloys and semimetals, every crystal of over 24 atoms, and those with Pr, Nd or a noble gas. Eleven electron barriers with those metals, seven of them Cr's, were then 0.77 eV off, or 0.43 without Cr on BN, which was 2.2 eV too low. Three more were stopped unfinished.", "properties": {"electron barrier": {"bar": "missed, with an error in a change of substrate of 0.63 eV, against a bar of 0.40 and 1.31 for predicting no change", "least_change_taken_as_resolved": "0.65 eV"}, "hole barrier": {"bar": "missed, with an error in a change of substrate of 0.80 eV, against a bar of 0.40 and 1.71 for predicting no change", "least_change_taken_as_resolved": "0.8 eV"}}, "failed": {"a barrier's change between two metals on one substrate": "an error of 0.44 eV, against a bar of 0.40 and 0.38 for predicting no change", "work of separation": "an error in a change of 1.04 J/m², against a bar of 0.45 and 0.54 for predicting no change"}}, "known_limit": "Against measurements of liquid metals on crystals with a gap, this method's works of separation did worse than predicting no change. They are those of ideal, clean faces, and can be many times the measured ones, above all on diamond, SiC and nitrides. Our DFT code often warns that a k-mesh, which is shifted off Γ, lacks the crystal's symmetry. For 107 bulk crystals with that warning, the HSE06 gaps were within 0.1 eV of VASP's. Its effect on the slabs is untested.", "warnings": ["Nothing tests how far the two crystals would react in time, or whether this interface could be grown. Other faces, endings or oxygen contents can give very different values."], "substrate": {"formula": "BaSe", "space_group": "Fm-3m", "lattice_lengths_A": [6.609, 6.609, 6.609], "face": "(100)", "cells_in_the_ending": 1, "outer_planes_before_relaxing": "BaSe, BaSe at 3.3 Å", "on_the_relaxed_bare_face": "each element's outermost atom lies at a depth of 0.0 Å for Se and 0.0 Å for Ba", "hse06_gap_eV": 2.67, "r2scan_rvv10_gap_without_spin_orbit_coupling_eV": 2.31, "spin_orbit_coupling_included": true, "bare_ionisation_energy_eV": 4.76, "bare_electron_affinity_eV": 2.1}, "film": {"formula": "ZrMo2", "space_group": "Fd-3m", "lattice_lengths_A": [7.587, 7.587, 7.587], "face": "(100)", "cells_in_the_ending": 1, "outer_planes_before_relaxing": "Mo₂, Zr at 0.9 Å, Mo₂ at 1.9 Å, Zr at 2.8 Å", "on_the_relaxed_bare_face": "each element's outermost atom lies at a depth of 0.0 Å for Mo and 0.9 Å for Zr", "note": "The lattice lengths are the unstrained crystal's, and the bare levels the strained film's.", "bare_work_function_eV": 3.74}, "fit": "4 cells of ZrMo₂(100) on 5 of BaSe(100), with [01-1] along [01-3], in 109.2 Å² and 144 atoms; the film is strained by −2.6% and −2.6% in the plane and +2.4% along its normal", "values": {"electron_barrier_eV": 0.31, "hole_barrier_eV": 2.35, "work_of_separation_J_per_m2": 1.24, "shortest_distance_across_A": 2.61, "interface_dipole_eV": 1.32}, "standard_errors": {}, "definitions": {"electron_barrier_eV": "The substrate's conduction edge less the Fermi level.", "hole_barrier_eV": "The Fermi level less the substrate's valence edge.", "work_of_separation_J_per_m2": "The energy to part the interface into two relaxed slabs, with the film still strained.", "shortest_distance_across_A": "The shortest distance between an atom of the substrate and one of the film.", "interface_dipole_eV": "How far joining raises the film's levels against the substrate's, from where a common vacuum level puts them."}, "search": ["the learned potential PET-MAD, with D3's dispersion, relaxed 32 placings of 2 pairs of endings, and has a work of separation of 1.36 J/m² for this one", "BaSe ends, before relaxing and in one cell of its face, in BaSe, BaSe at 3.3 Å", "ZrMo₂ ends, before relaxing and in one cell of its face, in Mo₂, Zr at 0.9 Å, Mo₂ at 1.9 Å, Zr at 2.8 Å"], "other_endings": ["in the same DFT with ZrMo₂ ending in Zr, Mo₂ at 0.9 Å, Zr at 1.9 Å, Mo₂ at 2.8 Å, which ranks 0.12 J/m² behind: electron barrier 0.28 eV, hole barrier 2.39 eV, dipole +1.27 eV and work of separation 1.11 J/m², with a bare work function of 3.64 eV for ZrMo₂ and Zr–Se nearest across (its joined cell's furthest atom, of Zr, moved 0.65 Å)"], "bonding": "shortest distance across 2.61 Å (Mo–Se, the film's atom first); contacts within 1.17 times their covalent radii and 0.7 Å of both atoms' shortest: Mo–Se 6.4 per nm² at 2.61–2.82 Å, Mo–Ba 4.6 per nm² at 3.11–3.44 Å, Zr–Ba 2.7 per nm² at 3.71–3.77 Å", "structure": {"cell_A": [[4.673, 9.347, 0.0], [-9.347, 4.673, 0.0], [0.0, 0.0, 44.8]], "symbols": "Ba Se Ba Se Ba Se Ba Se Ba Se Ba Se Ba Se Ba Se Ba Se Ba Se Ba Se Ba Se Ba Se Ba Se Ba Se Ba Se Ba Se Ba Se Ba Se Ba Se Ba Se Ba Se Ba Se Ba Se Ba Se Ba Se Ba Se Ba Se Ba Se Ba Se Zr Mo Mo Zr Mo Mo Zr Mo Mo Zr Mo Mo Zr Mo Mo Zr Mo Mo Zr Mo Mo Zr Mo Mo Zr Mo Mo Zr Mo Mo Zr Mo Mo Zr Mo Mo Zr Mo Mo Zr Mo Mo Zr Mo Mo Zr Mo Mo Zr Mo Mo Zr Mo Mo Zr Mo Mo Zr Mo Mo Zr Mo Mo Zr Mo Mo Zr Mo Mo Zr Mo Mo Zr Mo Mo Zr Mo Mo Zr Mo Mo Zr Mo Mo", "substrate_atoms": 60, "positions_from_the_learned_potential_A": [[-2.33, 7.01, 6.79], [-4.67, 4.68, 6.76], [-4.67, 4.68, 10.02], [-2.34, 7.02, 10.02], [-2.34, 7.01, 13.34], [-4.67, 4.67, 13.34], [-4.67, 4.67, 16.64], [-2.34, 7.01, 16.64], [-2.34, 6.96, 19.94], [-4.65, 4.66, 20.01], [-4.57, 4.54, 23.35], [-2.25, 6.76, 23.31], [-2.33, 11.69, 6.79], [-4.67, 9.35, 6.76], [-4.67, 9.35, 10.02], [-2.34, 11.69, 10.02], [-2.34, 11.68, 13.34], [-4.67, 9.35, 13.34], [-4.67, 9.35, 16.64], [-2.34, 11.68, 16.64], [-2.36, 11.74, 19.88], [-4.69, 9.34, 19.91], [-4.76, 9.56, 23.04], [-2.42, 11.82, 23.09], [-7.01, 7.01, 6.79], [0.0, 0.01, 6.76], [-9.34, 4.68, 10.02], [-7.01, 7.02, 10.02], [-7.01, 7.01, 13.34], [0.0, 0.0, 13.34], [0.0, 0.0, 16.64], [-7.01, 7.01, 16.64], [-6.99, 6.96, 19.92], [-0.02, 0.05, 20.06], [-0.01, 0.11, 23.49], [-6.84, 7.04, 23.59], [2.34, 7.01, 6.79], [0.0, 4.68, 6.76], [0.0, 4.68, 10.02], [2.34, 7.02, 10.02], [2.34, 7.01, 13.34], [-0.0, 4.67, 13.34], [-0.0, 4.67, 16.64], [2.34, 7.01, 16.64], [2.33, 7.07, 19.92], [0.03, 4.63, 19.9], [0.21, 4.63, 23.05], [2.2, 7.15, 23.27], [-2.33, 2.34, 6.79], [0.0, 9.35, 6.76], [0.0, 9.35, 10.02], [-2.34, 2.34, 10.02], [-2.34, 2.34, 13.34], [-0.0, 9.35, 13.34], [-0.0, 9.35, 16.64], [-2.34, 2.34, 16.64], [-2.35, 2.31, 19.93], [-0.04, 9.36, 19.93], [-0.37, 9.33, 23.11], [-2.41, 2.17, 23.51], [0.07, 6.67, 38.04], [1.79, 4.28, 37.26], [3.02, 6.74, 37.26], [-1.1, 4.33, 36.3], [1.23, 6.09, 35.35], [-5.78, 9.59, 35.35], [1.23, 3.17, 34.41], [0.64, 7.84, 33.44], [-0.53, 5.5, 33.44], [2.4, 5.5, 32.47], [-6.95, 7.25, 31.5], [0.06, 3.75, 31.5], [0.07, 6.67, 30.54], [1.79, 4.36, 29.52], [3.02, 6.65, 29.55], [-1.14, 4.39, 28.59], [1.22, 6.14, 27.54], [-5.82, 9.56, 27.63], [1.08, 3.26, 26.62], [1.09, 7.82, 25.68], [-1.03, 5.66, 25.67], [-2.27, 2.0, 38.04], [4.13, 8.95, 37.26], [0.69, 2.07, 37.26], [1.23, 9.01, 36.3], [-1.1, 1.41, 35.35], [-8.12, 4.92, 35.35], [3.57, 7.84, 34.41], [-1.69, 3.17, 33.44], [1.81, 10.17, 33.44], [0.06, 0.83, 32.47], [-4.61, 11.93, 31.5], [2.39, 8.42, 31.5], [-2.27, 2.0, 30.52], [4.18, 9.01, 29.55], [0.61, 2.04, 29.55], [1.3, 8.97, 28.6], [-1.11, 1.42, 27.59], [-8.14, 4.93, 27.62], [3.69, 7.81, 26.73], [-1.76, 3.36, 25.77], [1.8, 10.12, 25.78], [-4.6, 9.01, 38.04], [-2.88, 6.61, 37.26], [-1.65, 9.08, 37.26], [-5.78, 6.67, 36.3], [-3.44, 8.42, 35.35], [-1.11, 7.26, 35.35], [-3.44, 5.5, 34.41], [-4.03, 10.18, 33.44], [-5.2, 7.83, 33.44], [-2.28, 7.84, 32.47], [-2.28, 4.92, 31.5], [-4.62, 6.09, 31.5], [-4.63, 9.01, 30.54], [-2.9, 6.68, 29.59], [-1.66, 8.98, 29.59], [-5.86, 6.68, 28.62], [-3.41, 8.39, 27.72], [-1.07, 7.2, 27.62], [-3.57, 5.55, 26.8], [-3.8, 10.18, 26.06], [-5.42, 7.72, 25.9], [-6.94, 4.33, 38.04], [-0.55, 11.29, 37.26], [-3.99, 4.41, 37.26], [-3.44, 11.34, 36.3], [-5.78, 3.75, 35.35], [-3.44, 2.58, 35.35], [-1.11, 10.18, 34.41], [-6.37, 5.5, 33.44], [-2.86, 12.51, 33.44], [-4.62, 3.17, 32.47], [0.06, 9.59, 31.5], [-2.28, 10.76, 31.5], [-6.96, 4.34, 30.54], [-0.48, 11.33, 29.57], [-4.05, 4.32, 29.57], [-3.39, 11.33, 28.63], [-5.78, 3.69, 27.64], [-3.41, 2.6, 27.62], [-0.96, 10.07, 26.8], [-6.55, 5.54, 25.87], [-2.67, 12.27, 25.69]], "relaxed_positions_A": [[-2.33, 7.01, 6.79], [-4.67, 4.68, 6.76], [-4.67, 4.68, 10.02], [-2.34, 7.02, 10.02], [-2.34, 7.01, 13.34], [-4.67, 4.67, 13.34], [-4.67, 4.67, 16.64], [-2.34, 7.01, 16.64], [-2.33, 6.97, 20.0], [-4.64, 4.66, 19.95], [-4.55, 4.56, 23.32], [-2.15, 6.69, 23.34], [-2.33, 11.69, 6.79], [-4.67, 9.35, 6.76], [-4.67, 9.35, 10.02], [-2.34, 11.69, 10.02], [-2.34, 11.68, 13.34], [-4.67, 9.35, 13.34], [-4.67, 9.35, 16.64], [-2.34, 11.68, 16.64], [-2.35, 11.75, 19.88], [-4.67, 9.37, 19.93], [-4.79, 9.71, 23.11], [-2.39, 11.9, 23.05], [-7.01, 7.01, 6.79], [0.0, 0.01, 6.76], [-9.34, 4.68, 10.02], [-7.01, 7.02, 10.02], [-7.01, 7.01, 13.34], [0.0, 0.0, 13.34], [0.0, 0.0, 16.64], [-7.01, 7.01, 16.64], [-6.96, 6.97, 19.95], [-0.0, 0.05, 20.0], [-0.01, 0.13, 23.47], [-6.73, 7.03, 23.42], [2.34, 7.01, 6.79], [0.0, 4.68, 6.76], [0.0, 4.68, 10.02], [2.34, 7.02, 10.02], [2.34, 7.01, 13.34], [0.0, 4.67, 13.34], [0.0, 4.67, 16.64], [2.34, 7.01, 16.64], [2.32, 7.09, 19.94], [0.04, 4.63, 19.87], [0.26, 4.59, 23.05], [2.13, 7.22, 23.22], [-2.33, 2.34, 6.79], [0.0, 9.35, 6.76], [0.0, 9.35, 10.02], [-2.34, 2.34, 10.02], [-2.34, 2.34, 13.34], [0.0, 9.35, 13.34], [0.0, 9.35, 16.64], [-2.34, 2.34, 16.64], [-2.34, 2.32, 19.96], [-0.05, 9.38, 19.9], [-0.4, 9.35, 23.14], [-2.4, 2.19, 23.42], [0.06, 6.65, 38.1], [1.78, 4.26, 37.32], [3.01, 6.73, 37.32], [-1.11, 4.32, 36.36], [1.22, 6.07, 35.41], [-5.79, 9.57, 35.41], [1.22, 3.15, 34.47], [0.64, 7.82, 33.5], [-0.54, 5.48, 33.49], [2.39, 5.49, 32.53], [-6.96, 7.24, 31.56], [0.05, 3.73, 31.56], [0.06, 6.65, 30.56], [1.79, 4.34, 29.57], [3.0, 6.65, 29.6], [-1.15, 4.35, 28.63], [1.2, 6.11, 27.55], [-5.84, 9.57, 27.64], [1.1, 3.25, 26.66], [1.15, 7.86, 25.67], [-1.07, 5.6, 25.68], [-2.28, 1.98, 38.1], [4.12, 8.93, 37.32], [0.68, 2.05, 37.32], [1.22, 8.99, 36.36], [-1.11, 1.4, 35.41], [-8.13, 4.9, 35.41], [3.56, 7.82, 34.47], [-1.7, 3.15, 33.5], [1.8, 10.15, 33.49], [0.05, 0.81, 32.53], [-4.62, 11.91, 31.56], [2.39, 8.41, 31.56], [-2.28, 1.99, 30.57], [4.16, 9.0, 29.6], [0.6, 2.02, 29.61], [1.28, 8.97, 28.64], [-1.09, 1.41, 27.59], [-8.14, 4.88, 27.64], [3.68, 7.82, 26.72], [-1.73, 3.33, 25.74], [1.79, 10.12, 25.77], [-4.61, 8.99, 38.1], [-2.89, 6.6, 37.32], [-1.66, 9.06, 37.32], [-5.79, 6.65, 36.36], [-3.45, 8.41, 35.41], [-1.12, 7.24, 35.41], [-3.45, 5.49, 34.47], [-4.04, 10.16, 33.5], [-5.21, 7.82, 33.49], [-2.29, 7.82, 32.53], [-2.29, 4.9, 31.56], [-4.62, 6.07, 31.56], [-4.63, 8.99, 30.6], [-2.91, 6.64, 29.63], [-1.67, 8.96, 29.62], [-5.88, 6.66, 28.65], [-3.42, 8.33, 27.72], [-1.09, 7.21, 27.6], [-3.59, 5.52, 26.78], [-3.88, 10.14, 26.08], [-5.44, 7.66, 25.8], [-6.95, 4.32, 38.1], [-0.56, 11.27, 37.32], [-4.0, 4.39, 37.32], [-3.45, 11.33, 36.36], [-5.79, 3.73, 35.41], [-3.45, 2.56, 35.41], [-1.12, 10.16, 34.47], [-6.37, 5.49, 33.5], [-2.87, 12.49, 33.49], [-4.62, 3.15, 32.53], [0.05, 9.57, 31.56], [-2.29, 10.74, 31.56], [-6.96, 4.32, 30.59], [-0.51, 11.3, 29.61], [-4.07, 4.3, 29.61], [-3.41, 11.29, 28.68], [-5.83, 3.68, 27.61], [-3.45, 2.59, 27.6], [-1.01, 10.06, 26.77], [-6.53, 5.65, 25.88], [-2.72, 12.1, 25.64]], "largest_force_eV_per_A": 0.034}, "run_times": ["structure search with the learned potential PET-MAD and D3 (144 atoms): 301 s on 16 vCPUs (AMD EPYC).", "r²SCAN+rVV10 potentials and edges of a bulk crystal in our DFT code (2 atoms): 7 s on 16 vCPUs (Intel Xeon).", "HSE06 band edges of a bulk crystal in our DFT code (2 atoms): 6 s on 16 vCPUs (AMD EPYC).", "r²SCAN+rVV10 relaxation of a slab in our DFT code, 5 runs (60 to 144 atoms): 37 to 811 s each on 16 vCPUs (AMD EPYC).", "r²SCAN+rVV10 single point of a slab in our DFT code, 2 runs (144 atoms): 255 to 268 s each on 60 vCPUs (Intel Xeon).", "r²SCAN+rVV10 single point of a slab in our DFT code, 3 runs (60 to 84 atoms): 83 to 215 s each on 16 vCPUs (AMD EPYC, Intel Xeon)."]}